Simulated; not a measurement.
{"series": "Re in conducting borides, oxides and phosphides, between the sites", "what_changes": "the host", "about": "These values are gathered from the members' own records, and the series may have further members that aren't given here. A pair of members is compared in the methods that have both. The methods disagree on it if two put it in opposite orders, each by more than any stated margin, and it's otherwise too close to tell if one is within that margin. Signs are counted likewise. A percentage is null where the mean size is within the margin. Agreement between methods doesn't show that they're right.", "quantities": [{"quantity": "the solution energy from the guest's element, in eV", "methods_and_checks": [{"for": ["TiB₂", "ZrB₂", "NbB₂", "MoP", "HfB₂", "TaB₂", "IrO₂"], "about": "Calculated in the DFT code at 0 K, at r²SCAN's structures, which began from a learned potential's search. The other methods are single points. These solution energies haven't been checked against measurements."}, {"for": ["RuO₂"], "about": "The other methods are single points. These solution energies haven't been checked against measurements."}], "members": [{"member": "TiB₂", "note": "In its lowest form the guest has taken a host atom's site, and pushed that atom out. Its own record lists a doubt.", "r²SCAN": 12.99, "PBEsol": 12.99, "RPBE": 12.36, "optB86b-vdW": 12.72}, {"member": "ZrB₂", "note": "In its lowest form the guest has taken a host atom's site, and pushed that atom out. Its own record lists a doubt.", "r²SCAN": 10.88, "PBEsol": 11.17, "RPBE": 10.56, "optB86b-vdW": 10.84}, {"member": "NbB₂", "note": "In its lowest form the guest has taken a host atom's site, and pushed that atom out. Its own record lists a doubt.", "r²SCAN": 8.57, "PBEsol": 8.94, "RPBE": 8.36, "optB86b-vdW": 8.56}, {"member": "MoP", "r²SCAN": 7.49, "PBEsol": 7.64, "RPBE": 7.15, "optB86b-vdW": 7.39}, {"member": "RuO₂"}, {"member": "HfB₂", "note": "In its lowest form the guest has taken a host atom's site, and pushed that atom out. Its own record lists a doubt.", "r²SCAN": 12.01, "PBEsol": 12.18, "RPBE": 11.37, "optB86b-vdW": 11.79}, {"member": "TaB₂", "note": "In its lowest form the guest has taken a host atom's site, and pushed that atom out. Its own record lists a doubt.", "r²SCAN": 8.31, "PBEsol": 8.63, "RPBE": 7.89, "optB86b-vdW": 8.21}, {"member": "IrO₂", "note": "In its lowest form the guest has taken a host atom's site, and pushed that atom out.", "r²SCAN": 4.12, "PBEsol": 4.48, "RPBE": 4.25, "optB86b-vdW": 4.21}]}, {"quantity": "the migration barrier as an interstitial, along the easiest direction, in eV", "methods_and_checks": [{"for": ["TiB₂", "ZrB₂", "NbB₂", "MoP", "HfB₂", "TaB₂", "IrO₂"], "about": "Calculated in the DFT code at 0 K, at r²SCAN's structures, which began from a learned potential's search. The other methods are single points. Interstitials' barriers in compounds haven't been checked against measurements."}, {"for": ["RuO₂"], "about": "The other methods are single points. Interstitials' barriers in compounds haven't been checked against measurements."}], "members": [{"member": "TiB₂", "note": "In its lowest form the guest has taken a host atom's site, and pushed that atom out. Its own record lists a doubt.", "r²SCAN": 0.73, "PBEsol": 0.61, "RPBE": 0.81, "optB86b-vdW": 0.62}, {"member": "ZrB₂", "note": "In its lowest form the guest has taken a host atom's site, and pushed that atom out. Its own record lists a doubt.", "r²SCAN": 2.85, "PBEsol": 2.68, "RPBE": 2.76, "optB86b-vdW": 2.77}, {"member": "NbB₂", "note": "In its lowest form the guest has taken a host atom's site, and pushed that atom out. Its own record lists a doubt.", "r²SCAN": 3.19, "PBEsol": 2.91, "RPBE": 2.93, "optB86b-vdW": 2.97}, {"member": "MoP", "r²SCAN": 0.75, "PBEsol": 0.71, "RPBE": 0.67, "optB86b-vdW": 0.69}, {"member": "RuO₂"}, {"member": "HfB₂", "note": "In its lowest form the guest has taken a host atom's site, and pushed that atom out. Its own record lists a doubt.", "r²SCAN": 3.0, "PBEsol": 2.8, "RPBE": 2.92, "optB86b-vdW": 2.91}, {"member": "TaB₂", "note": "In its lowest form the guest has taken a host atom's site, and pushed that atom out. Its own record lists a doubt.", "r²SCAN": 3.32, "PBEsol": 3.45, "RPBE": 3.04, "optB86b-vdW": 3.18}, {"member": "IrO₂", "note": "In its lowest form the guest has taken a host atom's site, and pushed that atom out.", "r²SCAN": 0.62, "PBEsol": 0.72, "RPBE": 0.68, "optB86b-vdW": 0.75}]}]}